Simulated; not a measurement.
{"series": "Paramagnetic pairs with Mg on a site of Si in 4H-SiC, at the charge -1", "what_changes": "its partner (a small v is a vacancy)", "about": "These values are gathered from the members' own records, and the series may have further members that aren't given here. A pair of members is compared in the methods that have both. The methods disagree on it if two put it in opposite orders, each by more than any stated margin, and it's otherwise too close to tell if one is within that margin. Signs are counted likewise. A percentage is null where the mean size is within the margin. Agreement between methods doesn't show that they're right.", "quantities": [{"quantity": "the principal hyperfine coupling of ¹³C, for the shell and along the axis where it's largest in HSE06, in MHz", "methods_and_checks": ["These are calculated by DFT in VASP, in HSE06, a dielectric-dependent PBE0, r²SCAN and PBEsol, all at HSE06's static structure, with no spin–orbit coupling. Even in the hybrids, a small isotropic part can be off by tens of per cent or more for that reason, as each record's tests on radicals show. Each cell has one k-point. For the same spin density a coupling goes as 1/S. Against measured couplings, HSE06's median error in size was 7% for nuclei other than transition-metal guests' own, which passed our check, and 39% for those, which missed it: d³ and d⁵ ions were too small, and the d⁷ and d⁸ ions of Co, Ni and Cu too large."], "members": [{"member": "Al_Si, S = 1", "note": "on the hexagonal site of Si and the quasi-cubic site of Si; another state is close", "HSE06": 73.8, "DD-PBE0": 67.1, "r²SCAN": 92.8, "PBEsol": 52.9}, {"member": "B_Si, S = 1", "note": "on the quasi-cubic site of Si and the quasi-cubic site of Si; another state is close", "HSE06": 82.3, "DD-PBE0": 75.6, "r²SCAN": 104.0, "PBEsol": 62.1}, {"member": "Be_Si, S = 1/2", "note": "on the hexagonal site of Si and the hexagonal site of Si; has opposed spins", "HSE06": 145.0, "DD-PBE0": 129.0, "r²SCAN": 169.0, "PBEsol": 95.8}, {"member": "C_Si, S = 1/2", "note": "on the quasi-cubic site of Si and the quasi-cubic site of Si", "HSE06": 189.0, "DD-PBE0": 173.0, "r²SCAN": 234.0, "PBEsol": 138.0}, {"member": "C_i, S = 1/2", "note": "on the quasi-cubic site of Si", "HSE06": 142.0, "DD-PBE0": 136.0, "r²SCAN": 152.0, "PBEsol": 123.0}, {"member": "Ga_Si, S = 1", "note": "on the hexagonal site of Si and the quasi-cubic site of Si; another state is close", "HSE06": 75.7, "DD-PBE0": 68.7, "r²SCAN": 94.2, "PBEsol": 55.2}, {"member": "Mg_Si, S = 3/2", "note": "on the hexagonal site of Si and the quasi-cubic site of Si; another state is close", "HSE06": 51.6, "DD-PBE0": 47.3, "r²SCAN": 66.6, "PBEsol": 37.9}, {"member": "O_C, S = 1/2", "note": "on the hexagonal site of C and the quasi-cubic site of Si", "HSE06": 32.1, "DD-PBE0": 32.3, "r²SCAN": 33.2, "PBEsol": 33.0}, {"member": "O_i, S = 1/2", "note": "on the quasi-cubic site of Si", "HSE06": 207.0, "DD-PBE0": 195.0, "r²SCAN": 260.0, "PBEsol": 165.0}, {"member": "Sc_Si, S = 1", "note": "on the hexagonal site of Si and the quasi-cubic site of Si; another state is close", "HSE06": 78.7, "DD-PBE0": 71.9, "r²SCAN": 98.3, "PBEsol": 56.5}, {"member": "Si_C, S = 1/2", "note": "on the quasi-cubic site of C and the quasi-cubic site of Si", "HSE06": 37.0, "DD-PBE0": 35.3, "r²SCAN": 40.8, "PBEsol": 31.8}, {"member": "Ti_Si, S = 1/2", "note": "on the quasi-cubic site of Si and the quasi-cubic site of Si; the PAW file's error in its metal's a is large", "HSE06": 153.0, "DD-PBE0": 137.0, "r²SCAN": 181.0, "PBEsol": 99.4}, {"member": "v_C, S = 1/2", "note": "on the hexagonal site of C and the quasi-cubic site of Si", "HSE06": 28.5, "DD-PBE0": 26.5, "r²SCAN": 33.9, "PBEsol": 20.7}], "agreement": {"margin": 1.0, "all methods": {"on_each_member's_sign": {"agree": 13, "disagree": 0}, "on_each_pair's_order": {"agree": 74, "disagree": 3, "too_close_to_tell": 1}}, "DD-PBE0 against HSE06": {"on_each_member's_sign": {"agree": 13, "disagree": 0}, "on_each_pair's_order": {"agree": 76, "disagree": 1, "too_close_to_tell": 1}, "mean_difference": -7.77, "mean_absolute_difference_as_percent_of_the_mean_size": 7.8, "mean_absolute_difference_in_changes_between_members_as_percent_of_their_mean_size": 9.1}, "r²SCAN against HSE06": {"on_each_member's_sign": {"agree": 13, "disagree": 0}, "on_each_pair's_order": {"agree": 77, "disagree": 0, "too_close_to_tell": 1}, "mean_difference": 20.3, "mean_absolute_difference_as_percent_of_the_mean_size": 20.4, "mean_absolute_difference_in_changes_between_members_as_percent_of_their_mean_size": 24.2}, "PBEsol against HSE06": {"on_each_member's_sign": {"agree": 13, "disagree": 0}, "on_each_pair's_order": {"agree": 75, "disagree": 3}, "mean_difference": -25.0, "mean_absolute_difference_as_percent_of_the_mean_size": 25.2, "mean_absolute_difference_in_changes_between_members_as_percent_of_their_mean_size": 29.7}}}, {"quantity": "the principal hyperfine coupling of ²⁹Si, for the shell and along the axis where it's largest in HSE06, in MHz", "methods_and_checks": ["These are calculated by DFT in VASP, in HSE06, a dielectric-dependent PBE0, r²SCAN and PBEsol, all at HSE06's static structure, with no spin–orbit coupling. Even in the hybrids, a small isotropic part can be off by tens of per cent or more for that reason, as each record's tests on radicals show. Each cell has one k-point. For the same spin density a coupling goes as 1/S. Against measured couplings, HSE06's median error in size was 7% for nuclei other than transition-metal guests' own, which passed our check, and 39% for those, which missed it: d³ and d⁵ ions were too small, and the d⁷ and d⁸ ions of Co, Ni and Cu too large."], "members": [{"member": "Al_Si, S = 1", "note": "on the hexagonal site of Si and the quasi-cubic site of Si; another state is close", "HSE06": 15.3, "DD-PBE0": 13.6, "r²SCAN": 14.5, "PBEsol": 9.9}, {"member": "B_Si, S = 1", "note": "on the quasi-cubic site of Si and the quasi-cubic site of Si; another state is close. In PBEsol this coupling differs between the one k-point and a mesh by 21% of the larger.", "HSE06": 17.6, "DD-PBE0": 16.1, "r²SCAN": 16.8, "PBEsol": 12.6}, {"member": "Be_Si, S = 1/2", "note": "on the hexagonal site of Si and the hexagonal site of Si; has opposed spins. In PBEsol this coupling differs between the one k-point and a mesh by 15% of the larger.", "HSE06": 35.4, "DD-PBE0": 29.6, "r²SCAN": 31.6, "PBEsol": 18.2}, {"member": "C_Si, S = 1/2", "note": "on the quasi-cubic site of Si and the quasi-cubic site of Si", "HSE06": 29.7, "DD-PBE0": 26.4, "r²SCAN": 28.2, "PBEsol": 19.6}, {"member": "C_i, S = 1/2", "note": "on the quasi-cubic site of Si", "HSE06": -113.0, "DD-PBE0": -111.0, "r²SCAN": -117.0, "PBEsol": -105.0}, {"member": "Ga_Si, S = 1", "note": "on the hexagonal site of Si and the quasi-cubic site of Si; another state is close. In PBEsol this coupling differs between the one k-point and a mesh by 10% of the larger.", "HSE06": 17.4, "DD-PBE0": 15.4, "r²SCAN": 16.2, "PBEsol": 11.3}, {"member": "Mg_Si, S = 3/2", "note": "on the hexagonal site of Si and the quasi-cubic site of Si; another state is close", "HSE06": 11.9, "DD-PBE0": 10.6, "r²SCAN": 11.1, "PBEsol": 7.32}, {"member": "O_C, S = 1/2", "note": "on the hexagonal site of C and the quasi-cubic site of Si", "HSE06": -209.0, "DD-PBE0": -196.0, "r²SCAN": -241.0, "PBEsol": -170.0}, {"member": "O_i, S = 1/2", "note": "on the quasi-cubic site of Si", "HSE06": -65.4, "DD-PBE0": -66.8, "r²SCAN": -69.0, "PBEsol": -69.0}, {"member": "Sc_Si, S = 1", "note": "on the hexagonal site of Si and the quasi-cubic site of Si; another state is close. In PBEsol this coupling differs between the one k-point and a mesh by 10% of the larger.", "HSE06": 16.1, "DD-PBE0": 14.0, "r²SCAN": 14.4, "PBEsol": 9.67}, {"member": "Si_C, S = 1/2", "note": "on the quasi-cubic site of C and the quasi-cubic site of Si", "HSE06": -416.0, "DD-PBE0": -395.0, "r²SCAN": -417.0, "PBEsol": -358.0}, {"member": "Ti_Si, S = 1/2", "note": "on the quasi-cubic site of Si and the quasi-cubic site of Si; the PAW file's error in its metal's a is large", "HSE06": 31.7, "DD-PBE0": 27.6, "r²SCAN": 28.6, "PBEsol": 18.3}, {"member": "v_C, S = 1/2", "note": "on the hexagonal site of C and the quasi-cubic site of Si", "HSE06": -449.0, "DD-PBE0": -423.0, "r²SCAN": -484.0, "PBEsol": -365.0}], "agreement": {"margin": 1.0, "all methods": {"on_each_member's_sign": {"agree": 13, "disagree": 0}, "on_each_pair's_order": {"agree": 73, "disagree": 2, "too_close_to_tell": 3}}, "DD-PBE0 against HSE06": {"on_each_member's_sign": {"agree": 13, "disagree": 0}, "on_each_pair's_order": {"agree": 76, "disagree": 0, "too_close_to_tell": 2}, "mean_difference": 2.98, "mean_absolute_difference_as_percent_of_the_mean_size": 6.0, "mean_absolute_difference_in_changes_between_members_as_percent_of_their_mean_size": 5.9}, "r²SCAN against HSE06": {"on_each_member's_sign": {"agree": 13, "disagree": 0}, "on_each_pair's_order": {"agree": 75, "disagree": 0, "too_close_to_tell": 3}, "mean_difference": -6.87, "mean_absolute_difference_as_percent_of_the_mean_size": 6.3, "mean_absolute_difference_in_changes_between_members_as_percent_of_their_mean_size": 5.8}, "PBEsol against HSE06": {"on_each_member's_sign": {"agree": 13, "disagree": 0}, "on_each_pair's_order": {"agree": 73, "disagree": 2, "too_close_to_tell": 3}, "mean_difference": 9.01, "mean_absolute_difference_as_percent_of_the_mean_size": 18.3, "mean_absolute_difference_in_changes_between_members_as_percent_of_their_mean_size": 18.2}}}]}